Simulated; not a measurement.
{"series": "Reactions of Al(N(CH3)2)3 in the gas: abstraction at C–H", "what_changes": "the other molecule", "about": "These values are gathered from the members' own records, and the series may have further members that aren't given here. A pair of members is compared in the methods that have both. The methods disagree on it if two put it in opposite orders, each by more than any stated margin, and it's otherwise too close to tell if one is within that margin. Signs are counted likewise. A percentage is null where the mean size is within the margin. Agreement between methods doesn't show that they're right.", "quantities": [{"quantity": "the reaction's enthalpy at 298 K, in kJ/mol", "methods_and_checks": ["Single points in def2-TZVPD in PySCF, on ωB97X-D3(BJ) structures (or in a few cases ωB97X-V's) that the learned potential OrbMol-v2 proposed, with harmonic thermal terms. Each is one reaction of free molecules in the gas, which was listed by rule, and the pair may react faster in another way. Against measurements on small molecules, ωB97M-V missed three of our five marks. Its reaction enthalpies are off by 7 kJ/mol on average (8%) in 27 cases with no transition metal, which passed, and by 20 (24%) in 14 with one, which missed. Its 16 rates of abstraction are off threefold on average, which passed. Its 12 other rates are off twentyfold, and their changes between like cases by 106%, which missed. The worst are its only two of transition metals: Ti(NMe2)4 with NH3 is ten million times too slow, for no known reason, and Fe(CO)4 with H2, which changes spin, 20,000 times too fast. Its 20 activation energies are off by 7 kJ/mol (42%), which missed. In that order CCSD(T), which lacks that Ti case, is off by 6%, 16%, elevenfold, eightfold and 21%. Four more cases have no calculated rate. Nearly all the rates are of silanes and germanes, and none is of Mo, W, Ru, Rh or Ir, nor of an exchange between centres, a silylation, an addition to an oxo or a transfer of O."], "members": [{"member": "Al(N(CH3)2)3 + Br → Al(CH3NCH2)(N(CH3)2)2 + HBr", "note": "Its own record has doubts.", "ωB97M-V": 18.7, "PW6B95-D3(BJ)": 9.9, "PBE0-D3(BJ)": 6.7, "r²SCAN-D4": -4.4}, {"member": "Al(N(CH3)2)3 + CH3 → Al(CH3NCH2)(N(CH3)2)2 + CH4", "ωB97M-V": -61.9, "PW6B95-D3(BJ)": -67.7, "PBE0-D3(BJ)": -62.1, "r²SCAN-D4": -59.3}, {"member": "Al(N(CH3)2)3 + Cl → Al(CH3NCH2)(N(CH3)2)2 + HCl", "note": "Its own record has doubts.", "ωB97M-V": -54.4, "PW6B95-D3(BJ)": -57.2, "PBE0-D3(BJ)": -58.6, "r²SCAN-D4": -67.5}, {"member": "Al(N(CH3)2)3 + F → Al(CH3NCH2)(N(CH3)2)2 + HF", "note": "Its own record has doubts.", "ωB97M-V": -183.7, "PW6B95-D3(BJ)": -186.9, "PBE0-D3(BJ)": -184.6, "r²SCAN-D4": -194.7}, {"member": "Al(N(CH3)2)3 + H → Al(CH3NCH2)(N(CH3)2)2 + H2", "ωB97M-V": -54.3, "PW6B95-D3(BJ)": -59.5, "PBE0-D3(BJ)": -51.0, "r²SCAN-D4": -68.2}, {"member": "Al(N(CH3)2)3 + NH2 → Al(CH3NCH2)(N(CH3)2)2 + NH3", "note": "Its own record has doubts.", "ωB97M-V": -70.3, "PW6B95-D3(BJ)": -72.7, "PBE0-D3(BJ)": -70.6, "r²SCAN-D4": -69.5}, {"member": "Al(N(CH3)2)3 + O → Al(CH3NCH2)(N(CH3)2)2 + OH (O as a triplet)", "note": "Its own record has doubts.", "ωB97M-V": -52.9, "PW6B95-D3(BJ)": -54.5, "PBE0-D3(BJ)": -58.5, "r²SCAN-D4": -74.3}, {"member": "Al(N(CH3)2)3 + OH → Al(CH3NCH2)(N(CH3)2)2 + H2O", "note": "Its own record has doubts.", "ωB97M-V": -112.8, "PW6B95-D3(BJ)": -114.9, "PBE0-D3(BJ)": -113.8, "r²SCAN-D4": -117.8}], "agreement": {"margin": 4.0, "all methods": {"on_each_member's_sign": {"agree": 7, "disagree": 1}, "on_each_pair's_order": {"agree": 19, "disagree": 5, "too_close_to_tell": 4}}, "PW6B95-D3(BJ) against ωB97M-V": {"on_each_member's_sign": {"agree": 8, "disagree": 0}, "on_each_pair's_order": {"agree": 25, "disagree": 0, "too_close_to_tell": 3}, "mean_difference": -3.99, "mean_absolute_difference_as_percent_of_the_mean_size": 5.2, "mean_absolute_difference_in_changes_between_members_as_percent_of_their_mean_size": 4.4}, "PBE0-D3(BJ) against ωB97M-V": {"on_each_member's_sign": {"agree": 8, "disagree": 0}, "on_each_pair's_order": {"agree": 23, "disagree": 0, "too_close_to_tell": 5}, "mean_difference": -2.61, "mean_absolute_difference_as_percent_of_the_mean_size": 4.5, "mean_absolute_difference_in_changes_between_members_as_percent_of_their_mean_size": 8.2}, "r²SCAN-D4 against ωB97M-V": {"on_each_member's_sign": {"agree": 7, "disagree": 1}, "on_each_pair's_order": {"agree": 19, "disagree": 4, "too_close_to_tell": 5}, "mean_difference": -10.5, "mean_absolute_difference_as_percent_of_the_mean_size": 14.9, "mean_absolute_difference_in_changes_between_members_as_percent_of_their_mean_size": 18.0}}}, {"quantity": "the enthalpy of the fastest path's highest saddle over the free reactants at 298 K, in kJ/mol", "methods_and_checks": ["Single points in def2-TZVPD in PySCF, on ωB97X-D3(BJ) structures (or in a few cases ωB97X-V's) that the learned potential OrbMol-v2 proposed, with harmonic thermal terms. Each is one reaction of free molecules in the gas, which was listed by rule, and the pair may react faster in another way. Against measurements on small molecules, ωB97M-V missed three of our five marks. Its reaction enthalpies are off by 7 kJ/mol on average (8%) in 27 cases with no transition metal, which passed, and by 20 (24%) in 14 with one, which missed. Its 16 rates of abstraction are off threefold on average, which passed. Its 12 other rates are off twentyfold, and their changes between like cases by 106%, which missed. The worst are its only two of transition metals: Ti(NMe2)4 with NH3 is ten million times too slow, for no known reason, and Fe(CO)4 with H2, which changes spin, 20,000 times too fast. Its 20 activation energies are off by 7 kJ/mol (42%), which missed. In that order CCSD(T), which lacks that Ti case, is off by 6%, 16%, elevenfold, eightfold and 21%. Four more cases have no calculated rate. Nearly all the rates are of silanes and germanes, and none is of Mo, W, Ru, Rh or Ir, nor of an exchange between centres, a silylation, an addition to an oxo or a transfer of O."], "members": [{"member": "Al(N(CH3)2)3 + CH3 → Al(CH3NCH2)(N(CH3)2)2 + CH4", "ωB97M-V": 34.0, "PW6B95-D3(BJ)": 21.9, "PBE0-D3(BJ)": 17.5, "r²SCAN-D4": 16.5}, {"member": "Al(N(CH3)2)3 + H → Al(CH3NCH2)(N(CH3)2)2 + H2", "ωB97M-V": 10.8, "PW6B95-D3(BJ)": -0.2, "PBE0-D3(BJ)": -3.7, "r²SCAN-D4": -20.2}, {"member": "Al(N(CH3)2)3 + NH2 → Al(CH3NCH2)(N(CH3)2)2 + NH3", "note": "Its own record has doubts.", "ωB97M-V": -103.5, "PW6B95-D3(BJ)": -112.2, "PBE0-D3(BJ)": -122.3, "r²SCAN-D4": -130.4}, {"member": "Al(N(CH3)2)3 + O → Al(CH3NCH2)(N(CH3)2)2 + OH (O as a triplet)", "note": "Its own record has doubts.", "ωB97M-V": -163.6, "PW6B95-D3(BJ)": -196.6, "PBE0-D3(BJ)": -202.3, "r²SCAN-D4": -250.7}], "agreement": {"margin": 4.0, "all methods": {"on_each_member's_sign": {"agree": 3, "disagree": 1}, "on_each_pair's_order": {"agree": 6, "disagree": 0}}, "PW6B95-D3(BJ) against ωB97M-V": {"on_each_member's_sign": {"agree": 3, "disagree": 0, "too_close_to_tell": 1}, "on_each_pair's_order": {"agree": 6, "disagree": 0}, "mean_difference": -16.2, "mean_absolute_difference_as_percent_of_the_mean_size": 20.8, "mean_absolute_difference_in_changes_between_members_as_percent_of_their_mean_size": 10.5}, "PBE0-D3(BJ) against ωB97M-V": {"on_each_member's_sign": {"agree": 3, "disagree": 0, "too_close_to_tell": 1}, "on_each_pair's_order": {"agree": 6, "disagree": 0}, "mean_difference": -22.1, "mean_absolute_difference_as_percent_of_the_mean_size": 28.4, "mean_absolute_difference_in_changes_between_members_as_percent_of_their_mean_size": 10.6}, "r²SCAN-D4 against ωB97M-V": {"on_each_member's_sign": {"agree": 3, "disagree": 1}, "on_each_pair's_order": {"agree": 6, "disagree": 0}, "mean_difference": -40.6, "mean_absolute_difference_as_percent_of_the_mean_size": 52.1, "mean_absolute_difference_in_changes_between_members_as_percent_of_their_mean_size": 30.1}}}]}